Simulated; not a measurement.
{"series": "Adsorption of compounds of Co on amorphous HfO₂ with 6.7 OH per nm²", "what_changes": "the ligands", "about": "These values are gathered from the members' own records, and the series may have further members that aren't given here. A pair of members is compared in the methods that have both. The methods disagree on it if two put it in opposite orders, each by more than any stated margin, and it's otherwise too close to tell if one is within that margin. Signs are counted likewise. A percentage is null where the mean size is within the margin. Agreement between methods doesn't show that they're right.", "quantities": [{"quantity": "adsorption energy, in eV", "methods_and_checks": ["Plane-wave PAW DFT, with one adsorbate in a periodic slab's cell. A learned potential proposed the poses, r²SCAN+rVV10 relaxed the best, and the other functionals took its lowest structure, which they relaxed again on metals and left as it was elsewhere, so another form may be lower in them. Each value is for the lowest structure found in which the adsorbate stays whole, counted from the clean slab and the free adsorbate, and is negative for binding. A member that reacted in every start, or in effect in its lowest structure, is missing. Reactions weren't searched for and no barrier was calculated, so a member with no remark on a lower product may be only metastable too. Members can also differ in their cell, as each one's coverage shows, and unlike surfaces in their slab's thickness and in how fully they're ended."], "members": [{"member": "Co(CO)3(NO)", "note": "0.8 per nm²; O bonded to the surface's Hf at 2.73 Å, hydrogen-bonded, reaching below the outermost atoms; its class is unchecked against measurements", "r²SCAN+rVV10": -0.69, "rev-vdW-DF2": -0.51, "RPBE-D3": -0.59, "HSE06-D3": -0.78, "ωB97M-V": -0.7}, {"member": "CoCp(CO)2", "note": "0.8 per nm²; O partly bonded to the surface's Hf at 3.06 Å, hydrogen-bonded, reaching below the outermost atoms; its class is unchecked against measurements", "r²SCAN+rVV10": -1.02, "rev-vdW-DF2": -0.8, "RPBE-D3": -0.89, "HSE06-D3": -1.12, "ωB97M-V": -1.01}, {"member": "CoCp2", "note": "0.8 per nm²; no bond to the surface, reaching below the outermost atoms; its class is unchecked against measurements", "r²SCAN+rVV10": -1.03, "rev-vdW-DF2": -0.88, "RPBE-D3": -1.09, "HSE06-D3": -1.26, "ωB97M-V": -1.12}], "agreement": {"margin": 0.05, "all methods": {"on_each_member's_sign": {"agree": 3, "disagree": 0}, "on_each_pair's_order": {"agree": 2, "disagree": 0, "too_close_to_tell": 1}}, "rev-vdW-DF2 against r²SCAN+rVV10": {"on_each_member's_sign": {"agree": 3, "disagree": 0}, "on_each_pair's_order": {"agree": 2, "disagree": 0, "too_close_to_tell": 1}, "mean_difference": 0.183, "mean_absolute_difference_as_percent_of_the_mean_size": 20.1, "mean_absolute_difference_in_changes_between_members_as_percent_of_their_mean_size": 20.6}, "RPBE-D3 against r²SCAN+rVV10": {"on_each_member's_sign": {"agree": 3, "disagree": 0}, "on_each_pair's_order": {"agree": 2, "disagree": 0, "too_close_to_tell": 1}, "mean_difference": 0.0567, "mean_absolute_difference_as_percent_of_the_mean_size": 10.6, "mean_absolute_difference_in_changes_between_members_as_percent_of_their_mean_size": 55.9}, "HSE06-D3 against r²SCAN+rVV10": {"on_each_member's_sign": {"agree": 3, "disagree": 0}, "on_each_pair's_order": {"agree": 2, "disagree": 0, "too_close_to_tell": 1}, "mean_difference": -0.14, "mean_absolute_difference_as_percent_of_the_mean_size": 15.3, "mean_absolute_difference_in_changes_between_members_as_percent_of_their_mean_size": 41.2}, "ωB97M-V against r²SCAN+rVV10": {"on_each_member's_sign": {"agree": 3, "disagree": 0}, "on_each_pair's_order": {"agree": 2, "disagree": 0, "too_close_to_tell": 1}, "mean_difference": -0.03, "mean_absolute_difference_as_percent_of_the_mean_size": 4.0, "mean_absolute_difference_in_changes_between_members_as_percent_of_their_mean_size": 29.4}}}]}